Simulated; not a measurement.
{"film": "amorphous Ga–Zn oxide (Ga:Zn = 5:1)", "defect": "one H in an oxygen vacancy", "series": "Single H atoms in oxygen vacancies in amorphous Ga–Zn oxide (Ga:Zn = 5:1), from site to site", "method": "Plane-wave PAW DFT in our DFT code, at the one k-point (¼, ¼, ¼) and at the film's own fixed lattice. r²SCAN found the structures, with the middle of a smooth cutoff at 330 eV in the searches and then at 540 eV. HSE06, DD-PBE0 and HISS are single points at those structures, at 510 eV. DD-PBE0 has 1/ε∞ = 0.309 of exact exchange, by the film's calculated ε∞, and HISS is a double range-separated hybrid. An even number of electrons was relaxed without spin, and then tested for a lower magnetic state in r²SCAN, but in the hybrids only at saddles with a narrow gap. \"HSE06, relaxed\" is no single point, but has each structure converged again in HSE06. At each charge DFT relaxed starting structures about the site, and for a full shell that stayed there a learned potential proposed more. The lowest form at the site was taken, which needn't be the lowest in the cell. Where hops were searched, it then settled, step by step, into any lower minimum that it reaches with its electrons kept, either over less than 0.2 eV or, if that minimum is no hop away, by a way no higher than its lowest hop. Values are for the settled form unless they say otherwise. Only forms with the H on metal were searched, and a hydroxyl beside trapped electrons may lie lower. Further electrons count as the defect's if a metal within 4.2 Å of the H has a good share of them, so their trap may be a new bond beside it. Some starts at −1 moved metals or an O by 1 to 3 Å to make room for one, and how fast such a form arises is unknown. The learned potential followed up only the first round of those starts, and only where that gave a new or lower form. A hop moves an O or H by over 1.5 Å to another site, or changes what an H is bonded to. It keeps any trapped electrons at every minimum and saddle on its way, and in r²SCAN has a barrier back of at least 0.15 eV. Its barrier is r²SCAN's highest saddle over the start, with no zero-point energy or correction for images. Where it has several, those within 0.1 eV of that one were tested too, and some lower ones, as where its prefactor is large. Its rate adds the waiting time over any of them that lengthens the wait by a quarter or more in some method. An untested one may still be the slowest. A rate is along that one way, and counts no time in any minimum but the start. A hop's end may fall further. A single hop may be undone, so these aren't the activation energies of diffusion. Climbing-image nudged elastic bands (NEBs) ran towards the likeliest neighbouring minima. A saddle was sought at each hump, and any that converged was relaxed down both sides, until saddles, or NEBs with no hump, joined the two ends, or a few rounds had run. The lowest hops found are given, with each sort of end in turn. Rates are from harmonic transition-state theory with quantum modes and no thermal expansion, times Skodje and Truhlar's tunnelling factor for a parabolic barrier. A prefactor is one saddle's rate divided by exp(−barrier/kT), so it includes the zero-point energy, which the barrier leaves out. Every method's rate has r²SCAN's prefactor, in which any other mode within 15 cm⁻¹ of zero counts as 15. The modes are the whole cell's, at the lower cutoff. Structures and charges are r²SCAN's. In, Ga and Zn count as bonded to O within 2.65, 2.35 and 2.5 Å, and to H within 2.45, 2.2 and 2.25. A bond to O is broken or made if it passes that by 0.15 Å on both sides. Coordinates are in Å from the O, the vacant site, the H or the middle of two H.", "film's_making": "The film is modelled by 8 cubic, periodic and stoichiometric cells of 174 atoms, with no surface and no hydrogen of their own. A learned potential cooled each from a melt, at 10 K/ps from 1,900 to 700 K, at no pressure. r²SCAN relaxed the cells to zero pressure, though a cube keeps a shear stress of about 1 GPa, and aged them: it put a vacancy (neutral, and +2) or a proton at each O, or a hydride beside each metal atom, relaxed, undid that and relaxed again, and kept any form that was over 0.04 eV lower with no O–O or metal–metal bond. A wider search can still find lower ones. A sputtered or ALD film isn't made so, and its structure may differ.", "known_errors": "At 34 sites r²SCAN's search was repeated with twice the effort and another seed. Of their 50 lowest barriers, 37 stayed within 0.05 eV. The rest moved by a median of 24%, and three several-fold, mostly as the defect began in another form. At the full cutoff and with opposite finite differences, 12 hops' r²SCAN prefactors moved by 0.08 of a decade (root mean square; 20%), but the harmonic approximation itself wasn't tested. Converged again in cells eight times as large, in r²SCAN at the lower cutoff, 61 barriers moved by 0.10 eV (root mean square; 12% of their mean), and most where the defect rearranges the film widely. Nine more had saddles whose filled level lay over r²SCAN's conduction edge or within 0.3 eV of it, and at least four of those ionised. Even with their electrons kept at the defect, the nine fell by 25% on average (17% in HSE06 at those structures), and two by over 75%. At the same structures, 31 r²SCAN barriers differed in VASP by 0.05 eV (root mean square; 6%). Against the RPA at the same structures, 36 barriers of defects with H were on average 12% lower in r²SCAN, and 7 to 8% in HSE06 and DD-PBE0, while HISS's scattered by 12%. For 24 of bare vacancies, the root mean square difference was 5% in HSE06 and DD-PBE0, 10% in r²SCAN and 14% in HISS.", "lab_check": "We found no measured barrier or rate that is known to be this defect's, so these values are unchecked. Models of films' anneals and transistors' drift that were built on like calculations have missed their tests against measurements.", "cell": {"atoms": "Ga60 Zn12 O102", "side_Å": 12.83, "film's_density_g/cm³": 5.2}, "site": "cell 5, site 85 (Ga3Zn), an O that was chosen at random, apart from its cell's others", "charges": [{"charge": "+1", "start": {"vacant_O_site_in_the_perfect_film": {"its_metals_(and_how_many_O_each_has)": "Ga at 1.88 Å (5 O), Ga at 1.89 Å (4 O), Ga at 1.90 Å (4 O), Zn at 2.39 Å (6 O)", "Bader_charge_e": -1.33, "electron's_potential_energy_over_the_mean_at_O_eV": -0.56}, "hydrogen_is": "H on metal", "hydrogen": [{"nearest_O_Å": 2.549, "its_metals": "Ga at 1.66 Å (3 O), Ga at 1.77 Å (3 O)", "Bader_charge_e": -0.49}]}, "search": "36 relaxations at neighbouring places, 45 NEBs and 50 saddles", "hops": [{"hop": "from H on metal to a hydroxyl", "saddles_on_the_way": 2, "H_moves_Å": [3.7], "film's_change": {"furthest_move": "O by 1.43 Å", "move_over_0.5_Å": "8 O, 7 Ga and 2 Zn", "bonds_broken": "7 Ga–O and 1 Zn–O", "bonds_made": "6 Ga–O and 1 Zn–O"}, "saddle": {"its_unstable_mode_moves_most": "H", "hydrogen": [{"nearest_O_Å": 1.414, "next_O_Å": 2.5, "between_those_O_Å": 2.89, "nearest_O's_metals": "Ga at 1.91 Å (5 O), Ga at 1.92 Å (5 O)", "its_metals": "Ga at 1.89 Å (3 O), Ga at 1.92 Å (3 O)", "Bader_charge_e": -0.05}], "atoms_within_3.5_Å_of_the_moving_H_xyz": "H 0.00 0.00 0.00; O -1.04 0.75 -0.60; Ga 1.46 -1.03 -0.61; Ga 0.34 -0.75 1.73; Ga 0.07 2.30 -0.77; O -0.92 0.48 2.28; Ga -1.85 1.50 0.96; O 1.15 -0.42 -2.30; O -0.18 2.59 1.04; O 0.53 -2.69 -0.66; Ga -1.33 -2.48 -0.27; O -0.71 -2.30 1.58; O -1.73 -1.69 -2.00; Ga -0.51 -0.88 -3.01; O 1.40 2.30 -1.99; O 3.01 -1.52 0.25; O -3.00 -1.69 0.10; O 1.74 -0.68 2.91", "imaginary_wavenumber_cm⁻¹": 1175}, "end": {"hydrogen_is": "a hydroxyl", "hydrogen": [{"nearest_O_Å": 1.041, "next_O_Å": 1.41, "between_those_O_Å": 2.45, "nearest_O's_metals": "Ga at 1.86 Å (5 O), Ga at 1.96 Å (5 O)", "Bader_charge_e": 0.63}], "trapped_electrons": {"of_the_highest_filled_level": "Ga with 3 O has 22% (and gains 0.63 e), Ga with 3 O has 19% (and gains 0.57 e)", "closest_of_those_metals": "Ga–Ga at 2.44 Å, against 3.13 in the perfect film"}}, "end_over_the_start_eV": {"r²SCAN": 0.12, "HSE06": 0.05, "DD-PBE0": 0.14, "HISS": 0.26, "HSE06, relaxed": 0.04}, "barrier_eV": {"r²SCAN": 1.11, "HSE06": 1.13, "HISS": 1.4, "HSE06, relaxed": 1.13}, "barrier's_range_across_methods": {"eV": 0.29, "percent_of_their_mean": 24}, "zero-point_change_eV": -0.09, "rates": {"100 °C": {"prefactor_THz": 380.0, "log10_of_the_rate_per_second": {"r²SCAN": -0.3, "HSE06": -0.7, "DD-PBE0": -2.4, "HISS": -4.3, "HSE06, relaxed": -0.7}, "range_in_decades": 3.9, "H's_rate_over_D's": 3.3}, "250 °C": {"prefactor_THz": 140.0, "log10_of_the_rate_per_second": {"r²SCAN": 3.5, "HSE06": 3.2, "DD-PBE0": 2.0, "HISS": 0.7, "HSE06, relaxed": 3.2}, "range_in_decades": 2.8, "H's_rate_over_D's": 2.1}, "400 °C": {"prefactor_THz": 90.0, "log10_of_the_rate_per_second": {"r²SCAN": 5.7, "HSE06": 5.5, "DD-PBE0": 4.5, "HISS": 3.5, "HSE06, relaxed": 5.5}, "range_in_decades": 2.2, "H's_rate_over_D's": 1.8}}}, {"hop": "H moves among the metals", "saddles_on_the_way": 1, "H_moves_Å": [2.46], "film's_change": {"furthest_move": "Ga by 0.89 Å", "move_over_0.5_Å": "1 Ga and 2 O", "bonds_broken": "2 Ga–O", "bonds_made": "3 Ga–O"}, "saddle": {"its_unstable_mode_moves_most": "H", "hydrogen": [{"nearest_O_Å": 2.305, "its_metals": "Ga at 1.69 Å (4 O), Ga at 2.05 Å (5 O)", "Bader_charge_e": -0.48}], "atoms_within_3.5_Å_of_the_moving_H_xyz": "H 0.00 0.00 0.00; Ga 0.38 0.46 -1.58; Ga -0.46 -1.84 -0.78; Ga -1.80 0.58 1.27; O -2.07 -0.99 0.21; O 2.11 0.70 -1.02; O -1.29 -0.45 -2.15; O -0.62 0.34 2.63; O 1.02 -1.45 -2.07; O -2.06 2.29 0.74; O -0.25 1.89 -2.55; O 0.41 -3.21 0.29; Zn 2.63 2.07 0.27; Ga 2.85 -0.92 -1.79", "imaginary_wavenumber_cm⁻¹": 289}, "end": {"hydrogen_is": "H on metal", "hydrogen": [{"nearest_O_Å": 2.442, "its_metals": "Ga at 1.53 Å (3 O)", "Bader_charge_e": -0.33}]}, "end_over_the_start_eV": {"r²SCAN": 0.68, "HSE06": 0.72, "DD-PBE0": 0.74, "HISS": 0.84, "HSE06, relaxed": 0.72}, "barrier's_range_across_methods": {"eV": 0.28, "percent_of_their_mean": 20}, "zero-point_change_eV": -0.08, "rates": {"100 °C": {"prefactor_THz": 140.0, "log10_of_the_rate_per_second": {"r²SCAN": -2.9, "HSE06": -3.4, "DD-PBE0": -4.1, "HISS": -6.6, "HSE06, relaxed": -3.5}, "range_in_decades": 3.7, "H's_rate_over_D's": 1.4}, "250 °C": {"prefactor_THz": 93.0, "log10_of_the_rate_per_second": {"r²SCAN": 1.8, "HSE06": 1.4, "DD-PBE0": 0.9, "HISS": -0.8, "HSE06, relaxed": 1.4}, "range_in_decades": 2.7}, "400 °C": {"prefactor_THz": 77.0, "log10_of_the_rate_per_second": {"r²SCAN": 4.5, "HSE06": 4.1, "DD-PBE0": 3.8, "HISS": 2.4, "HSE06, relaxed": 4.1}, "range_in_decades": 2.1}}}, {"hop": "H moves among the metals", "saddles_on_the_way": 1, "H_moves_Å": [3.04], "film's_change": {"furthest_move": "O by 0.94 Å", "move_over_0.5_Å": "5 O and 3 Ga", "bonds_broken": "3 Ga–O", "bonds_made": "4 Ga–O"}, "saddle": {"its_unstable_mode_moves_most": "H", "hydrogen": [{"nearest_O_Å": 2.338, "its_metals": "Ga at 1.65 Å (4 O), Ga at 2.05 Å (5 O)", "Bader_charge_e": -0.48}], "imaginary_wavenumber_cm⁻¹": 264}, "end": {"hydrogen_is": "H on metal", "hydrogen": [{"nearest_O_Å": 2.394, "its_metals": "Ga at 1.65 Å (4 O), Ga at 1.89 Å (4 O)", "Bader_charge_e": -0.51}]}, "end_over_the_start_eV": {"r²SCAN": 1.02, "HSE06": 1.06, "DD-PBE0": 1.11, "HISS": 1.29, "HSE06, relaxed": 1.06}, "barrier_eV": {"r²SCAN": 1.48, "HSE06": 1.52, "DD-PBE0": 1.57, "HISS": 1.7, "HSE06, relaxed": 1.52}, "barrier's_range_across_methods": {"eV": 0.22, "percent_of_their_mean": 14}, "zero-point_change_eV": -0.05, "rates": {"100 °C": {"prefactor_THz": 23.0, "log10_of_the_rate_per_second": {"r²SCAN": -6.7, "HSE06": -7.2, "DD-PBE0": -7.8, "HISS": -9.6, "HSE06, relaxed": -7.2}, "range_in_decades": 2.9}, "250 °C": {"prefactor_THz": 19.0, "log10_of_the_rate_per_second": {"r²SCAN": -1.0, "HSE06": -1.4, "DD-PBE0": -1.8, "HISS": -3.1, "HSE06, relaxed": -1.4}, "range_in_decades": 2.1, "H's_rate_over_D's": 1.2}, "400 °C": {"prefactor_THz": 18.0, "log10_of_the_rate_per_second": {"r²SCAN": 2.1, "HSE06": 1.8, "DD-PBE0": 1.5, "HISS": 0.5, "HSE06, relaxed": 1.8}, "range_in_decades": 1.6, "H's_rate_over_D's": 1.2}}}]}], "note_on_the_runs": "A run of rough relaxations has up to four, with the time of all and the steps of the longest.", "run_times": ["rough r²SCAN relaxations of a search, in our DFT code, 9 runs (174 atoms): 608 to 3,130 s each on 4 vCPUs (AMD EPYC, Intel Xeon).", "rough r²SCAN bands, with their saddles and descents, in our DFT code, 19 runs (174 atoms): 570 to 4,276 s each on 4 vCPUs (AMD EPYC, Intel Xeon).", "rough r²SCAN bands, with their saddles and descents, in our DFT code, 26 runs (174 atoms): 101 to 2,570 s each on 8 vCPUs (AMD EPYC, AMD EPYC 9755, Intel Xeon).", "r²SCAN saddle search and single point, in our DFT code, 3 runs (174 atoms): 14 to 16 s each on one H100.", "single points in HSE06, DD-PBE0, HISS, with the search for lower states, in our DFT code, 6 runs (174 atoms): 37 to 64 s each on one H100.", "HSE06 saddle search and single point, in our DFT code, 3 runs (174 atoms): 25 to 30 s each on one H100.", "r²SCAN relaxation and single point, in our DFT code, 3 runs (174 atoms): 13 to 27 s each on one H100.", "HSE06 relaxation and single point, in our DFT code, 3 runs (174 atoms): 21 to 29 s each on one H100.", "the whole cell's rough r²SCAN force constants, by finite differences, in our DFT code, 4 runs (174 atoms): 168 to 218 s each on one H100."]}